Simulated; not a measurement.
{"series": "Pairs of Mg on a site of Hf with a defect on a site of Hf in polar Hf0.5Zr0.5O2 with its cations ordered, at the charge -2", "what_changes": "the partner", "about": "These values are gathered from the members' own records, and the series may have further members that aren't given here. A pair of members is compared in the methods that have both. The methods disagree on it if two put it in opposite orders, each by more than any stated margin, and it's otherwise too close to tell if one is within that margin. Signs are counted likewise. A percentage is null where the mean size is within the margin. Agreement between methods doesn't show that they're right.", "quantities": [{"quantity": "the relaxation volume with the Fermi level tied to the valence band's edge, in Å³", "methods_and_checks": ["Plane-wave PAW DFT, from supercells' stresses, with each method on its own lattice. Against measurements, and as a share of their mean size, HSE06 missed the volumes of 12 dopants in Si, Ge, GaAs and diamond by 20% on average, the pressure shifts of 16 levels in Si, Ge, GaAs and InP by 19%, and the traceless dipoles of 6 defects in Si and diamond by 26%, with every clear sign right. Most of those levels' shifts are largely the band's own. No other host was checked, and so no oxide or nitride."], "members": [{"member": "Si on a site of Hf", "HSE06": 7.3, "DD-r²SCAN": 7.2, "r²SCAN": 7.5}, {"member": "Ta on a site of Hf", "HSE06": 0.9, "DD-r²SCAN": 1.2, "r²SCAN": 0.9}, {"member": "Ti on a site of Hf", "HSE06": -0.5, "DD-r²SCAN": -0.9, "r²SCAN": -0.9}, {"member": "W on a site of Hf", "HSE06": -0.5, "DD-r²SCAN": -0.2, "r²SCAN": -0.2}], "agreement": {"margin": 0.7, "all methods": {"on_each_member's_sign": {"agree": 2, "disagree": 0, "too_close_to_tell": 2}, "on_each_pair's_order": {"agree": 5, "disagree": 0, "too_close_to_tell": 1}}, "DD-r²SCAN against HSE06": {"on_each_member's_sign": {"agree": 2, "disagree": 0, "too_close_to_tell": 2}, "on_each_pair's_order": {"agree": 5, "disagree": 0, "too_close_to_tell": 1}, "mean_difference": 0.025, "mean_absolute_difference_as_percent_of_the_mean_size": 12.0, "mean_absolute_difference_in_changes_between_members_as_percent_of_their_mean_size": 10.1}, "r²SCAN against HSE06": {"on_each_member's_sign": {"agree": 2, "disagree": 0, "too_close_to_tell": 2}, "on_each_pair's_order": {"agree": 5, "disagree": 0, "too_close_to_tell": 1}, "mean_difference": 0.025, "mean_absolute_difference_as_percent_of_the_mean_size": 9.8, "mean_absolute_difference_in_changes_between_members_as_percent_of_their_mean_size": 9.3}}}]}